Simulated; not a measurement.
{"formula": "Y2NiGa7", "space_group": "P4mm", "property": "plasma frequency and Fermi velocity", "method": {"name": "r²SCAN", "program": "The DFT code and BoltzTraP2 26.3.1", "known_error": "In our tests on 28 metals, its plasma frequencies missed the measured ones by 13% in the median and were mostly too high, most of all in the magnets Fe and FeSn, at 1.7 and 2.6 times the measured."}, "notes": ["BoltzTraP2 interpolated the bands from 720 irreducible k-points. The sums over the Fermi surface are at 300 K, without spin–orbit coupling. The plasma frequency is Drude's, unscreened. All electrons are taken to have one mean free path λ, which isn't calculated. Correlations that make electrons heavier are left out."], "values": {"plasma_frequency_eV": 3.33, "rms_fermi_velocity_1e5_m_per_s": 5.76, "resistivity_times_mean_free_path_1e-16_ohm_m2": 29.8, "lowest_plasma_frequency_eV": 2.22, "highest_plasma_frequency_eV": 3.76, "resistivity_times_mean_free_path_along_best_axis_1e-16_ohm_m2": 25.3, "resistivity_times_mean_free_path_along_worst_axis_1e-16_ohm_m2": 46.4}, "structure": {"cell": {"a": 4.168, "c": 10.443}, "sites": [["Y", "1a", 0, 0, 0], ["Y", "1b", 0.5, 0.5, 0.4773], ["Ni", "1a", 0, 0, 0.3471], ["Ga", "1a", 0, 0, 0.5655], ["Ga", "1b", 0.5, 0.5, 0.0905], ["Ga", "1b", 0.5, 0.5, 0.8606], ["Ga", "2c", 0.5, 0, 0.2425], ["Ga", "2c", 0.5, 0, 0.7205]], "relaxed_in": "r²SCAN", "starting_structure": "a guess, made by putting other elements into another crystal's structure, and relaxing or resizing it with learned potentials"}, "ground_state": {"method": "r²SCAN", "program": "dft", "energy_above_hull_meV_per_atom": 47, "magnetic_order": "none"}, "notes_on_the_results": {"notes": ["The plasma frequency is 3.76 eV in the ab plane and 2.22 along c, with a root mean square of 3.33. On their own k-mesh, these sums have 0.23 states per eV and atom at the Fermi level.", "The resistivity times λ is 25.3 × 10⁻¹⁶ Ω m² in the ab plane and 46.4 along c, with a harmonic mean of 29.8."]}, "run_times": {"this_property": ["r²SCAN single point with band energies (10 atoms, 256 k-points, bands at 50 k-points): 28 s on 4 vCPUs (Intel Xeon).", "r²SCAN single point with band energies, 6 runs (10 atoms, 256 k-points): from 12 s (bands at 276 k-points) to 82 s (bands at 320 k-points) on 16 vCPUs, summing to 3.0 min.", "BoltzTraP2, band interpolation and Boltzmann transport, 4 runs (10 atoms): from 4 s (4 bands, 50 irreducible k-points) to 6 s (4 bands, 720 irreducible k-points) on 4 vCPUs (AMD EPYC), summing to 19 s.", "Together these used 51 vCPU-minutes."]}}